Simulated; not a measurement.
{"formula": "Ca4Pd3Si", "space_group": "Pmm2", "property": "orbital make-up of the electronic states", "method": {"name": "r²SCAN, with Löwdin's projections of the states", "program": "our DFT code", "known_error": "In our tests on 61 crystals, our DFT code and VASP agreed within 0.05 eV on a centre and 1 point on a share nine times in ten, but another choice of orbitals often changes a share by 10 to 60% of itself, and typically moves a centre by 0.1 eV, or by 0.3 for an early metal's d and 0.7 for a metal's p."}, "notes": ["Our DFT code projects the states on free atoms' orbitals, made orthogonal by Löwdin's method, and our own script averages over energy, so counts and shares are approximate.", "A shell's centre is the mean energy of the middle 80% of its filled states, over all its element's atoms, and its marks are the means around their 10% and 90% points. Its count includes its share of the bonds, so a formally empty shell has one too.", "Energies are from the Fermi level, and states are counted down to −12 eV, or −17 for Si 3p. A shell may have gaps between its marks, so its centre is a mean and needn't be a level. Weight in a distant band can pull a mark far out, and the centre too.", "Densities of states are of both spins, and are converged to about 5%, except beside narrow peaks and in dips. Those at the Fermi level are averaged over about 0.1 eV, so beside a steep edge they take in its tail.", "The rest of the states lies in shells that aren't named, such as most elements' outer s, or in no orbital, as between the atoms. Most metals' empty p shells aren't projected on, so their neighbours' counts and shares take in part of that weight.", "The empty d shell of Ca is projected on for the shares, and not for the counts.", "The d shell of Ca is wide enough to take in part of the neighbours' states, so its weight at the Fermi level can be too high."], "values": {"filled_shells": {"Pd 4d": {"electrons_per_atom": 9.6, "centre_eV": -2.91, "lower_mark_eV": -3.9, "upper_mark_eV": -1.7}, "Si 3p": {"electrons_per_atom": 3.6, "centre_eV": -2.22, "lower_mark_eV": -4.3, "upper_mark_eV": -0.3}}, "states_at_the_fermi_level_per_eV_per_atom": 0.45, "mean_states_per_eV_per_atom_in_ranges_from_the_fermi_level": {"−1.5 to 0 eV": 0.45, "−0.3 to 0 eV": 0.39, "0 to 0.3 eV": 0.46, "0 to 1.5 eV": 0.54}, "shares_at_the_fermi_level_percent": {"Ca 3d": 34, "Si 3p": 27, "Pd 4d": 11, "the rest": 28}, "states_at_the_fermi_level_per_eV_per_atom_of_its_element": {"Ca 3d": 0.31, "Pd 4d": 0.13, "Si 3p": 0.99}}, "structure": {"cell": {"a": 4.187, "b": 4.264, "c": 10.823}, "sites": [["Ca", "1a", 0, 0, 0], ["Ca", "1b", 0, 0.5, 0.2937], ["Ca", "1c", 0.5, 0, 0.5111], ["Ca", "1d", 0.5, 0.5, 0.7845], ["Pd", "1a", 0, 0, 0.724], ["Pd", "1b", 0, 0.5, 0.5679], ["Pd", "1c", 0.5, 0, 0.1954], ["Si", "1d", 0.5, 0.5, 0.0934]], "relaxed_in": "r²SCAN", "starting_structure": "a guess, made by putting other elements into a known structure and scaling its cell"}, "ground_state": {"method": "r²SCAN", "program": "our DFT code", "energy_above_hull_meV_per_atom": 80, "magnetic_order": "none"}, "notes_on_the_results": {"notes": ["Within 1.5 eV of the Fermi level the density of states, per eV and atom and averaged over about 0.1 eV, is highest (1.11) at the lower end of that range. Within 1.5 eV of the Fermi level it is lowest (0.30) at −1.05 eV."]}, "run_times": {"this_property": ["Our DFT code, r²SCAN single point with density of states, 2 runs (8 atoms, 288 k-points, 1,536-point k-mesh for the density of states): 41 to 44 s each on 16 vCPUs (AMD EPYC).", "Of these, the runs added for the analysis of the shells (methods run: r²SCAN) used 12 vCPU-minutes.", "Of these, the runs added for the analysis of the Fermi level (methods run: r²SCAN) used 11 vCPU-minutes.", "A calculation may also rest on runs that weren't added for it."]}}